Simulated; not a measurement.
{"series": "Local modes of N_O–N_O(+3) across hosts", "what_changes": "the host", "about": "These values are gathered from the members' own records, and the series may have further members that aren't given here. A pair of members is compared in the methods that have both. The methods disagree on it if two put it in opposite orders, each by more than any stated margin, and it's otherwise too close to tell if one is within that margin. Signs are counted likewise. A percentage is null where the mean size is within the margin. Agreement between methods doesn't show that they're right.", "quantities": [{"quantity": "the harmonic wavenumber of the highest local vibrational mode of the defect's light atoms and their neighbours, in cm⁻¹", "methods_and_checks": ["Plane-wave PAW DFT in VASP, by finite displacements, in cells of 64 to 224 sites. Each method relaxes the defect itself, on one fixed lattice. A mode counts as local only outside the host's phonon bands, so a defect with none may still vibrate faster than one whose mode lies in a gap between them. Another method's value is for the mode that is highest in r²SCAN, though it may not be that method's own highest. It's r²SCAN's value times their ratio, which may be from a smaller cell or fewer k-points. A small v is a vacancy. For modes of heavier atoms, r²SCAN passed a check against 45 measured lines in semiconductors, with none in an oxide. It found no mode for one. Its harmonic values of the rest were 2.0% off on average and 9% at worst, and its changes between defects in one host were 8% off, with the right sign in 269 of the 270 that were over 3%. HSE06 was about 2% off, and PBEsol and RPBE 3 to 4% too low."], "members": [{"member": "Hf₀.₅Zr₀.₅O₂ in hafnia's polar orthorhombic form, with Hf and Zr in alternate (001) planes", "note": "In r²SCAN it lies 145% above the host's phonon bands. The light atom with the largest share is N (52%), which is nearest to N at 1.17 Å and Hf at 2.25 Å.", "r²SCAN": 1924.0, "HSE06": 2037.0, "PBEsol": 1881.0, "RPBE": 1848.0}, {"member": "bixbyite In₂O₃", "note": "In r²SCAN it lies 191% above the host's phonon bands. The light atom with the largest share is N (50%), which is nearest to N at 1.18 Å and In at 2.41 Å.", "r²SCAN": 1827.0, "PBEsol": 1779.0, "RPBE": 1761.0}, {"member": "bixbyite Sc₂O₃", "note": "In r²SCAN it lies 170% above the host's phonon bands. The light atom with the largest share is N (50%), which is nearest to N at 1.18 Å and Sc at 2.22 Å.", "r²SCAN": 1898.0, "HSE06": 2002.0, "PBEsol": 1851.0, "RPBE": 1834.0}, {"member": "bixbyite Y₂O₃", "note": "In r²SCAN it lies 204% above the host's phonon bands. The light atom with the largest share is N (50%), which is nearest to N at 1.18 Å and Y at 2.42 Å.", "r²SCAN": 1880.0, "HSE06": 1992.0, "PBEsol": 1833.0, "RPBE": 1812.0}, {"member": "crystalline InGaZnO₄, with Ga and Zn ordered in rows", "note": "In r²SCAN it lies 170% above the host's phonon bands. The light atom with the largest share is N (51%), which is nearest to N at 1.17 Å and In at 2.34 Å.", "r²SCAN": 1884.0, "HSE06": 2000.0, "PBEsol": 1839.0, "RPBE": 1807.0}, {"member": "hexagonal La₂O₃", "note": "In r²SCAN it lies 241% above the host's phonon bands. The light atom with the largest share is N (50%), which is nearest to N at 1.18 Å and La at 2.59 Å.", "r²SCAN": 1884.0, "HSE06": 1982.0, "PBEsol": 1840.0, "RPBE": 1822.0}, {"member": "monoclinic HfO₂", "note": "In r²SCAN it lies 129% above the host's phonon bands. The light atom with the largest share is N (50%), which is nearest to N at 1.18 Å and Hf at 2.33 Å.", "r²SCAN": 1879.0, "HSE06": 1987.0, "PBEsol": 1825.0, "RPBE": 1815.0}, {"member": "monoclinic ZrO₂", "note": "In r²SCAN it lies 135% above the host's phonon bands. The light atom with the largest share is N (50%), which is nearest to N at 1.17 Å and Zr at 2.38 Å.", "r²SCAN": 1898.0, "HSE06": 1995.0, "PBEsol": 1848.0, "RPBE": 1836.0}, {"member": "polar orthorhombic HfO₂", "note": "In r²SCAN it lies 144% above the host's phonon bands. The light atom with the largest share is N (52%), which is nearest to N at 1.17 Å and Hf at 2.24 Å.", "r²SCAN": 1922.0, "HSE06": 2036.0, "PBEsol": 1874.0, "RPBE": 1844.0}, {"member": "rhombohedral LaAlO₃", "note": "In r²SCAN it lies 143% above the host's phonon bands. The light atom with the largest share is N (52%), which is nearest to N at 1.18 Å and Al at 1.99 Å.", "r²SCAN": 1859.0, "HSE06": 1992.0, "PBEsol": 1798.0, "RPBE": 1768.0}, {"member": "rock-salt MgO", "note": "In r²SCAN it lies 161% above the host's phonon bands. The light atom with the largest share is N (51%), which is nearest to N at 1.19 Å and Mg at 2.15 Å.", "r²SCAN": 1836.0, "HSE06": 1968.0, "PBEsol": 1777.0, "RPBE": 1747.0}], "agreement": {"margin": 10.0, "all methods": {"on_each_member's_sign": {"agree": 11, "disagree": 0}, "on_each_pair's_order": {"agree": 31, "disagree": 1, "too_close_to_tell": 23}}, "PBEsol against r²SCAN": {"on_each_member's_sign": {"agree": 11, "disagree": 0}, "on_each_pair's_order": {"agree": 44, "disagree": 0, "too_close_to_tell": 11}, "mean_difference": -49.6, "mean_absolute_difference_as_percent_of_the_mean_size": 2.6, "mean_absolute_difference_in_changes_between_members_as_percent_of_their_mean_size": 18.6}, "RPBE against r²SCAN": {"on_each_member's_sign": {"agree": 11, "disagree": 0}, "on_each_pair's_order": {"agree": 43, "disagree": 0, "too_close_to_tell": 12}, "mean_difference": -72.5, "mean_absolute_difference_as_percent_of_the_mean_size": 3.9, "mean_absolute_difference_in_changes_between_members_as_percent_of_their_mean_size": 33.5}, "HSE06 against r²SCAN": {"on_each_member's_sign": {"agree": 10, "disagree": 0}, "on_each_pair's_order": {"agree": 26, "disagree": 0, "too_close_to_tell": 19}, "mean_difference": 113.0, "mean_absolute_difference_as_percent_of_the_mean_size": 6.0, "mean_absolute_difference_in_changes_between_members_as_percent_of_their_mean_size": 46.4}}}]}